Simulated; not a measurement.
{"formula": "Sc3Rh2In4", "space_group": "P-6", "property": "plasma frequency and Fermi velocity", "method": {"name": "r²SCAN", "program": "The DFT code and BoltzTraP2 26.3.1", "known_error": "In our tests on 28 metals, its plasma frequencies missed the measured ones by 13% in the median and were mostly too high, most of all in the magnets Fe and FeSn, at 1.7 and 2.6 times the measured."}, "notes": ["BoltzTraP2 interpolated the bands from 364 irreducible k-points. The sums over the Fermi surface are at 300 K, without spin–orbit coupling. The plasma frequency is Drude's, unscreened. All electrons are taken to have one mean free path λ, which isn't calculated. Correlations that make electrons heavier are left out."], "structure": {"cell": {"a": 7.804, "c": 3.411}, "sites": [["Sc", "3j", 0.0409, 0.4089, 0], ["Rh", "1a", 0, 0, 0], ["Rh", "1d", "1/3", "2/3", 0.5], ["In", "1f", "2/3", "1/3", 0.5], ["In", "3k", 0.2718, 0.2685, 0.5]], "relaxed_in": "r²SCAN", "starting_structure": "a guess, made by putting other elements into another crystal's structure, and relaxing or resizing it with learned potentials"}, "values": {"plasma_frequency_eV": 2.51, "rms_fermi_velocity_1e5_m_per_s": 3.28, "resistivity_times_mean_free_path_1e-16_ohm_m2": 26.8, "lowest_plasma_frequency_eV": 1.92, "highest_plasma_frequency_eV": 3.41, "resistivity_times_mean_free_path_along_best_axis_1e-16_ohm_m2": 13.8, "resistivity_times_mean_free_path_along_worst_axis_1e-16_ohm_m2": 50.8}, "ground_state": {"method": "r²SCAN", "program": "dft", "energy_above_hull_meV_per_atom": 0, "magnetic_order": "none"}, "notes_on_the_results": {"notes": ["The plasma frequency is 1.92 eV in the ab plane and 3.41 along c, with a root mean square of 2.51. On their own k-mesh, these sums have 0.45 states per eV and atom at the Fermi level.", "The resistivity times λ is 50.8 × 10⁻¹⁶ Ω m² in the ab plane and 13.8 along c, with a harmonic mean of 26.8."]}, "run_times": {"this_property": ["r²SCAN single point with band energies (9 atoms, 300 k-points, bands at 64 k-points): 20 s on 4 vCPUs (AMD EPYC).", "r²SCAN single point with band energies, 4 runs (9 atoms, 300 k-points): from 10 s (bands at 140 k-points) to 22 s (bands at 320 k-points) on 16 vCPUs (AMD EPYC), summing to 71 s.", "BoltzTraP2, band interpolation and Boltzmann transport, 3 runs (9 atoms, 5 bands): from 5 s (140 irreducible k-points) to 7 s (364 irreducible k-points) on 4 vCPUs (AMD EPYC), summing to 18 s.", "Together these used 21 vCPU-minutes."]}}